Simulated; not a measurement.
{"formula": "YRh2Pt3", "space_group": "Cmmm", "property": "plasma frequency and Fermi velocity", "method": {"name": "r²SCAN", "program": "The DFT code and BoltzTraP2 26.3.1", "known_error": "In our tests on 28 metals, its plasma frequencies missed the measured ones by 13% in the median and were mostly too high, most of all in the magnets Fe and FeSn, at 1.7 and 2.6 times the measured."}, "notes": ["BoltzTraP2 interpolated the bands from 2184 irreducible k-points. The sums over the Fermi surface are at 300 K, without spin–orbit coupling. The plasma frequency is Drude's, unscreened. All electrons are taken to have one mean free path λ, which isn't calculated. Correlations that make electrons heavier are left out."], "values": {"plasma_frequency_eV": 5.07, "rms_fermi_velocity_1e5_m_per_s": 5.06, "resistivity_times_mean_free_path_1e-16_ohm_m2": 10.6, "lowest_plasma_frequency_eV": 4.54, "highest_plasma_frequency_eV": 5.71, "resistivity_times_mean_free_path_along_best_axis_1e-16_ohm_m2": 8.35, "resistivity_times_mean_free_path_along_worst_axis_1e-16_ohm_m2": 13.6}, "structure": {"cell": {"a": 5.206, "b": 9.169, "c": 4.38}, "sites": [["Y", "2a", 0, 0, 0], ["Pt", "2c", 0.5, 0, 0.5], ["Pt", "4i", 0, 0.3306, 0], ["Rh", "4f", 0.25, 0.25, 0.5]], "relaxed_in": "r²SCAN", "starting_structure": "a guess, made by putting other elements into a known structure and scaling its cell"}, "ground_state": {"method": "r²SCAN", "program": "dft", "energy_above_hull_meV_per_atom": 75, "magnetic_order": "none"}, "notes_on_the_results": {"notes": ["The plasma frequency is 5.71 eV along c, 4.88 along a and 4.54 along b, with a root mean square of 5.07. On their own k-mesh, these sums have 0.67 states per eV and atom at the Fermi level.", "The resistivity times λ is 8.35 × 10⁻¹⁶ Ω m² along c, 11.2 along a and 13.6 along b, with a harmonic mean of 10.6."]}, "run_times": {"this_property": ["r²SCAN single point with band energies (6 atoms, 432 k-points, bands at 138 k-points): 15 s on 4 vCPUs (AMD EPYC).", "r²SCAN single point with band energies, 7 runs (6 atoms, 432 k-points): from 8 s (bands at 345 k-points) to 15 s (bands at 1,092 k-points) on 16 vCPUs (AMD EPYC), summing to 77 s.", "BoltzTraP2, band interpolation and Boltzmann transport, 4 runs (6 atoms, 7 bands): from 9 s (138 irreducible k-points) to 32 s (2,184 irreducible k-points) on 4 vCPUs (AMD EPYC), summing to 62 s.", "Together these used 26 vCPU-minutes."]}}